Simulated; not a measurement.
{"formula": "Sr8Al3", "space_group": "P-1", "property": "orbital make-up of the electronic states", "method": {"name": "r²SCAN, with Löwdin's projections of the states", "program": "our DFT code", "known_error": "In our tests on 61 crystals, our DFT code and VASP agreed within 0.05 eV on a centre and 1 point on a share nine times in ten, but another choice of orbitals often changes a share by 10 to 60% of itself, and typically moves a centre by 0.1 eV, or by 0.3 for an early metal's d and 0.7 for a metal's p."}, "notes": ["Our DFT code projects the states on free atoms' orbitals, made orthogonal by Löwdin's method, and our own script averages over energy, so counts and shares are approximate.", "A shell's centre is the mean energy of the middle 80% of its filled states, over all its element's atoms, and its marks are the means around their 10% and 90% points. Its count includes its share of the bonds, so a formally empty shell has one too.", "Energies are from the Fermi level, and states are counted down to −17 eV. A shell may have gaps between its marks, so its centre is a mean and needn't be a level. Weight in a distant band can pull a mark far out, and the centre too.", "Densities of states are of both spins, and are converged to about 5%, except beside narrow peaks and in dips. Those at the Fermi level are averaged over about 0.1 eV, so beside a steep edge they take in its tail.", "The rest of the states lies in shells that aren't named, such as most elements' outer s, or in no orbital, as between the atoms. Most metals' empty p shells aren't projected on, so their neighbours' counts and shares take in part of that weight.", "The empty d shell of Sr is projected on for the shares, and not for the counts.", "The d shell of Sr is wide enough to take in part of the neighbours' states, so its weight at the Fermi level can be too high."], "caution": "The crystal's structure or ground state is in some doubt; see the notes after the results.", "structure": {"cell": {"a": 10.168, "b": 10.207, "c": 10.291, "alpha": 98.98, "beta": 100.98, "gamma": 119.86}, "sites": [["Sr", "2i", 0.0322, 0.6999, 0.1476], ["Sr", "2i", 0.0501, 0.7155, 0.7968], ["Sr", "2i", 0.1716, 0.1211, 0.3893], ["Sr", "2i", 0.2017, 0.4923, 0.6095], ["Sr", "2i", 0.2756, 0.1514, 0.8009], ["Sr", "2i", 0.377, 0.4012, 0.1511], ["Sr", "2i", 0.4173, 0.7662, 0.3963], ["Sr", "2i", 0.4655, 0.0613, 0.17], ["Al", "1a", 0, 0, 0], ["Al", "1h", 0.5, 0.5, 0.5], ["Al", "2i", 0.1773, 0.8411, 0.5278], ["Al", "2i", 0.3272, 0.665, 0]], "relaxed_in": "r²SCAN", "starting_structure": "a guess, made by putting other elements into another crystal's structure, and relaxing or resizing it with learned potentials"}, "values": {"filled_shells": {"Al 3p": {"electrons_per_atom": 3.7, "centre_eV": -0.9, "lower_mark_eV": -2.0, "upper_mark_eV": -0.3}}, "states_at_the_fermi_level_per_eV_per_atom": 0.21, "mean_states_per_eV_per_atom_in_ranges_from_the_fermi_level": {"−1.5 to 0 eV": 0.8, "−0.3 to 0 eV": 0.4, "0 to 0.3 eV": 0.33, "0 to 1.5 eV": 0.91}, "shares_at_the_fermi_level_percent": {"Sr 4d": 65, "Al 3p": 21, "the rest": 14}, "states_at_the_fermi_level_per_eV_per_atom_of_its_element": {"Sr 4d": 0.19, "Al 3p": 0.16}}, "ground_state": {"method": "r²SCAN", "program": "our DFT code", "energy_above_hull_meV_per_atom": 30, "magnetic_order": "antiferromagnetic"}, "notes_on_the_results": {"notes": ["Within 1.5 eV of the Fermi level the density of states, per eV and atom and averaged over about 0.1 eV, is highest (1.62) at −0.50 eV. It stays above half of that from −0.83 to −0.28 eV. Within 1.5 eV of the Fermi level it is lowest (0.20) at +0.05 eV.", "The remaining notes are on the crystal's structure and ground state.", "DFT often gives a metal weak moments that the real one lacks, so this one's may not be real."]}, "run_times": {"this_property": ["Our DFT code, r²SCAN single point with density of states, 4 runs (44 atoms, 48 k-points, 256-point k-mesh for the density of states, spin-polarised): 49 to 67 min each on 16 vCPUs (AMD EPYC), summing to 3.8 h.", "Of these, the runs added for the analysis of the shells (methods run: r²SCAN) used 31 vCPU-hours.", "Of these, the runs added for the analysis of the Fermi level (methods run: r²SCAN) used 31 vCPU-hours.", "A calculation may also rest on runs that weren't added for it."]}}